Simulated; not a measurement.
{"title": "Ordered monolayers of R–COOH (R = dodecyl) on bare Ag(111)", "method": "Plane-wave PAW DFT in VASP 6.6.1, at 0 K with no vibrations. rev-vdW-DF2 relaxed the structures, and r²SCAN+rVV10, optB88-vdW and BEEF-vdW are single points on those. The three vdW-DFs use VASP's recommended PAW datasets at 500 eV, and r²SCAN+rVV10 harder ones at 600 eV. The single points have real-space projectors, a dipole correction and on a metal a finer mesh of k-points than the relaxations. Smearing is Gaussian, of 0.15 eV on a metal and otherwise 0.03, and energies are extrapolated to none. At each density, rigid molecules with extended chains were packed from random starts, the learned potential PET-MAD-S with D3 relaxed and varied the best of those, and DFT relaxed the lowest few. The free molecule is the lowest of up to four conformers, with its chain extended.", "known_errors": "This kind of calculation missed our marks against measured monolayers, each of which was compared at its measured density, or else at the one with the lowest energy per molecule. For 33 layers the change of work function was off by 0.5 to 0.6 eV (69 to 87%, by the functional), mostly too negative, which is about as poor as guessing one value. Only 8 of those were measured from a clean face, and there rev-vdW-DF2 was off by 0.4 eV (56%). The tilts of 22 were off by 23° (109%), mostly too large. The thicknesses of 13 were off by 18%, and the densities of 18 by 19%, both mostly too small. The energies are unchecked. A second, harder search of 55 random layers found a packing over 0.1 eV lower for 3 of them, by up to 0.3 eV (16%). It moved their changes of work function, which depend strongly on the packing, by about 0.14 eV (12%) on average, and by up to 1.6 eV. Finer k-points moved 16 layers' energies by at most 0.02 eV (0.3% on average). The layer is a perfect crystal with at most three molecules in its cell, on a flat face. So small a cell can space the heads unevenly, which overstates a layer's crowding. A real layer has disordered chains, domains and pinholes, and may rebuild the face, as thiolates do on Cu, Ag and Au by binding adatoms. The search started from the stated form of the head, with acidic protons free to move, so another form may be lower. No barrier to forming the layer, or to its falling apart, was calculated. The energies leave out the entropy that a gas loses on binding, and any solvent, so they don't by themselves say which density forms. ", "face": {"name": "bare Ag(111)", "made": "The slab was cut from the bulk crystal, with 4 atomic layers. The lowest 2 are held at the bulk's places. It keeps the lattice constants of r²SCAN+rVV10, and was relaxed again in each layer's own cell."}, "molecule": {"formula": "C₁₃H₂₆O₂", "smiles": "OC(=O)CCCCCCCCCCCC", "R": "dodecyl"}, "equation": "R–COOH → RCOO* + ½ H₂", "notation": "* marks what is on the face, and a negative energy is downhill from the clean face and the gas. A tilt is from the face's normal, and the thickness runs from the clean face's highest atom to each molecule's highest, both other than H, and is averaged over the cell's molecules. The change of work function is that of the vacuum level over the face, against that under the slab.", "layers": [{"molecules_per_nm²": 5.56, "area_per_molecule_Å²": 18.0, "molecules_in_the_cell": 2, "k_points": "6×9", "energy_of_the_equation_per_molecule_eV": {"rev-vdW-DF2": -1.21, "r²SCAN+rVV10": -1.47, "optB88-vdW": -1.77, "BEEF-vdW": -0.57}, "energy_per_area_in_rev-vdW-DF2_eV_per_nm²": -6.7, "change_of_work_function_eV": {"rev-vdW-DF2": -0.34, "r²SCAN+rVV10": -0.21, "optB88-vdW": -0.28, "BEEF-vdW": -0.07}, "work_function_of_the_clean_slab_eV": {"rev-vdW-DF2": 4.77, "r²SCAN+rVV10": 4.53, "optB88-vdW": 4.79, "BEEF-vdW": 4.65}, "tilt_of_each_tail_degrees": [25, 25], "thickness_Å": 16.5, "gauche_bonds_within_the_cell's_tails": 0, "each_molecule's_bonds_to_the_face_Å": ["O–Ag 2.19, O–Ag 2.32", "O–Ag 2.22, O–Ag 2.37, O–Ag 2.48"], "packings_relaxed_with_the_potential": 80, "DFT's_other_packings_above_it_eV_per_molecule": [0.0, 0.0]}, {"molecules_per_nm²": 4.63, "area_per_molecule_Å²": 21.6, "molecules_in_the_cell": 1, "k_points": "10×10", "energy_of_the_equation_per_molecule_eV": {"rev-vdW-DF2": -1.14, "r²SCAN+rVV10": -1.38, "optB88-vdW": -1.67, "BEEF-vdW": -0.75}, "energy_per_area_in_rev-vdW-DF2_eV_per_nm²": -5.3, "change_of_work_function_eV": {"rev-vdW-DF2": -0.62, "r²SCAN+rVV10": -0.54, "optB88-vdW": -0.61, "BEEF-vdW": -0.39}, "work_function_of_the_clean_slab_eV": {"rev-vdW-DF2": 4.77, "r²SCAN+rVV10": 4.53, "optB88-vdW": 4.8, "BEEF-vdW": 4.65}, "tilt_of_each_tail_degrees": [37], "thickness_Å": 15.0, "gauche_bonds_within_the_cell's_tails": 0, "each_molecule's_bonds_to_the_face_Å": ["O–Ag 2.31, O–Ag 2.33, O–Ag 2.38"], "packings_relaxed_with_the_potential": 59, "DFT's_other_packings_above_it_eV_per_molecule": [0.0, 0.01]}, {"molecules_per_nm²": 3.97, "area_per_molecule_Å²": 25.2, "molecules_in_the_cell": 2, "k_points": "4×9", "energy_of_the_equation_per_molecule_eV": {"rev-vdW-DF2": -1.18, "r²SCAN+rVV10": -1.39, "optB88-vdW": -1.7, "BEEF-vdW": -0.88}, "energy_per_area_in_rev-vdW-DF2_eV_per_nm²": -4.7, "change_of_work_function_eV": {"rev-vdW-DF2": -0.42, "r²SCAN+rVV10": -0.35, "optB88-vdW": -0.38, "BEEF-vdW": -0.2}, "work_function_of_the_clean_slab_eV": {"rev-vdW-DF2": 4.8, "r²SCAN+rVV10": 4.55, "optB88-vdW": 4.81, "BEEF-vdW": 4.67}, "tilt_of_each_tail_degrees": [47, 45], "thickness_Å": 13.5, "gauche_bonds_within_the_cell's_tails": 0, "each_molecule's_bonds_to_the_face_Å": ["O–Ag 2.26, O–Ag 2.35, O–Ag 2.47", "O–Ag 2.28, O–Ag 2.40, O–Ag 2.45"], "packings_relaxed_with_the_potential": 80, "DFT's_other_packings_above_it_eV_per_molecule": [0.01, 0.02]}], "between_the_densities": {"molecules_per_nm²_with_the_lowest_energy_per_molecule": {"rev-vdW-DF2": 5.56, "r²SCAN+rVV10": 5.56, "optB88-vdW": 5.56, "BEEF-vdW": 3.97}, "one_density_is_within_0.05_eV_of_the_lowest_in_every_method": false, "energy_of_each_added_molecule_eV": {"from 3.97 to 4.63 per nm²": {"rev-vdW-DF2": -0.9, "r²SCAN+rVV10": -1.3, "optB88-vdW": -1.5, "BEEF-vdW": 0.0}, "from 4.63 to 5.56 per nm²": {"rev-vdW-DF2": -1.6, "r²SCAN+rVV10": -1.9, "optB88-vdW": -2.3, "BEEF-vdW": 0.3}}, "note": "An added molecule's energy is a small difference between two layers, which magnifies their errors several times."}, "structure_of_one_layer": {"molecules_per_nm²": 4.63, "cell_Å": [[-4.324, 2.496, 0.0], [0.0, -4.993, 0.0], [0.0, 0.0, 42.0]], "atoms_Å": ["Ag -1.44 -0.83 1.00 held", "Ag 0.00 -1.66 3.35 held", "Ag -2.88 0.00 5.74", "Ag -1.45 -0.84 8.11", "Ag -2.88 1.66 1.00 held", "Ag -1.44 0.83 3.35 held", "Ag -0.02 -0.02 5.72", "Ag -2.88 1.62 8.05", "Ag 0.00 -3.33 1.00 held", "Ag -2.88 -1.66 3.35 held", "Ag -1.44 -2.50 5.73", "Ag -0.04 -3.32 8.04", "O -1.74 -0.94 10.40", "C -2.79 -1.55 10.72", "O -3.59 -2.13 9.88", "C -3.22 -1.60 12.17", "C -3.51 -0.21 12.75", "C -4.09 -0.33 14.16", "C -4.41 1.01 14.83", "C -5.05 0.85 16.21", "C -5.39 2.17 16.90", "C -6.05 1.99 18.27", "C -6.39 3.31 18.96", "C -7.05 3.12 20.33", "C -7.39 4.43 21.04", "C -8.04 4.24 22.41", "C -8.35 5.56 23.11", "H -4.11 -2.24 12.24", "H -2.40 -2.08 12.75", "H -2.58 0.39 12.76", "H -4.22 0.32 12.09", "H -3.39 -0.89 14.81", "H -5.02 -0.94 14.12", "H -5.09 1.59 14.18", "H -3.49 1.61 14.92", "H -5.98 0.24 16.12", "H -4.37 0.26 16.86", "H -6.05 2.77 16.25", "H -4.46 2.77 17.01", "H -5.39 1.39 18.92", "H -6.97 1.39 18.15", "H -5.46 3.90 19.09", "H -7.05 3.91 18.31", "H -6.40 2.51 20.98", "H -7.98 2.53 20.20", "H -6.46 5.03 21.15", "H -8.05 5.04 20.39", "H -8.97 3.65 22.29", "H -7.37 3.63 23.04", "H -8.83 5.40 24.09", "H -9.03 6.18 22.50", "H -7.43 6.14 23.28"]}, "run_times": ["rev-vdW-DF2 relaxation of a molecule in VASP, with the learned potential PET-MAD-S choosing the steps, 2 runs (41 atoms): 335 to 336 s each on 32 vCPUs (AMD EPYC).", "single points of a molecule in VASP, in rev-vdW-DF2, optB88-vdW, BEEF-vdW (41 atoms): 373 s on 32 vCPUs (AMD EPYC).", "single points of a molecule in VASP, in r²SCAN+rVV10 (41 atoms): 443 s on 32 vCPUs (AMD EPYC).", "rev-vdW-DF2 relaxation of a molecule in VASP, with the learned potential PET-MAD-S choosing the steps (2 atoms): 160 s on 8 vCPUs (AMD EPYC).", "single points of a molecule in VASP, in rev-vdW-DF2, optB88-vdW, BEEF-vdW (2 atoms): 206 s on 8 vCPUs (AMD EPYC).", "single points of a molecule in VASP, in r²SCAN+rVV10 (2 atoms): 183 s on 8 vCPUs (AMD EPYC).", "search over packings with the learned potential PET-MAD-S and D3, 2 runs (100 to 108 atoms): 723 to 1,030 s each on 32 vCPUs (AMD EPYC).", "rev-vdW-DF2 relaxation in VASP, with the learned potential PET-MAD-S choosing the steps, 9 runs (52 to 108 atoms): 917 to 3,970 s each on 32 vCPUs (AMD EPYC).", "rev-vdW-DF2 relaxation in VASP, with the learned potential PET-MAD-S choosing the steps, 7 runs (12 to 28 atoms): 404 to 2,210 s each on 16 vCPUs (AMD EPYC, Intel Xeon).", "single points in VASP, in rev-vdW-DF2, optB88-vdW, BEEF-vdW, 4 runs (52 to 108 atoms): 940 to 2,762 s each on 32 vCPUs (AMD EPYC, Intel Xeon).", "single points in VASP, in r²SCAN+rVV10, 6 runs (12 to 108 atoms): 1,378 to 8,490 s each on 32 vCPUs (AMD EPYC, Intel Xeon).", "single points in VASP, in rev-vdW-DF2, with spin, 3 runs (52 to 108 atoms): 557 to 806 s each on 32 vCPUs (AMD EPYC).", "single points in VASP, in rev-vdW-DF2, optB88-vdW, BEEF-vdW, 4 runs (12 to 28 atoms): 1,936 to 2,822 s each on 16 vCPUs (AMD EPYC, Intel Xeon).", "search over packings with the learned potential PET-MAD-S and D3 (52 atoms): 239 s on 16 vCPUs (AMD EPYC)."]}